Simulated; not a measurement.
{"material": "amorphous Si₆₅Y₂₁Ta₁₄ oxynitride with 11% N", "family": "silicate, aluminate and oxynitride glasses", "design": {"Al": 0, "Mg": 0, "Sr": 0, "La": 0, "Y": 21, "Sc": 0, "Ta": 14, "Ti": 0, "nitrogen": 11}, "nominal_atomic_percent": {"Si": 22.71, "Y": 7.34, "Ta": 4.89, "O": 57.91, "N": 7.16}, "method": "One small cell of this glass, which a learned potential quenched from the melt. r²SCAN in the DFT code relaxed the atoms without spin, in a cell whose volume the potential had set, and HSE06 was run on the result. A gap lies between a cell's highest filled and lowest empty levels at Γ, so tail and defect states count. The formation energy is from the elements' crystals and O₂ and N₂ molecules, with no correction. The quench is many orders of magnitude faster than any real melt's, and the glass has no hydrogen or pores, so a deposited film may be denser or lighter. This composition may crystallise, unmix or lose nitrogen when it is really melted.", "check_against_measurements": "None of these values has been checked against measurements.", "atoms_in_the_cell": {"N": 6, "O": 46, "Si": 18, "Ta": 4, "Y": 6}, "shows_crystalline_order": false, "formation_energy_ev_per_atom": -2.842, "r2scan_gap_ev": 3.536, "hse06_gap_ev": 4.536, "relaxation": {"converged": true, "steps": 8, "energy_change_ev": -0.162, "largest_force_left_ev_per_angstrom": 0.03}, "structure_from_the_learned_potential": {"cubic_cell_side_angstrom": 10.428, "positions_angstrom": {"N": [[8.797, 9.619, 7.263], [3.773, 4.011, 5.647], [7.851, 1.035, 5.205], [1.646, 4.05, 3.806], [3.323, 7.071, 9.64], [8.22, 3.631, 6.047]], "O": [[2.695, 6.803, 1.757], [2.412, 9.271, 0.653], [9.63, 8.743, 1.859], [9.693, 4.257, 9.618], [8.718, 8.997, 4.581], [1.273, 2.701, 9.436], [1.969, 8.831, 5.126], [5.403, 0.457, 4.059], [3.444, 2.507, 0.29], [10.062, 9.802, 9.771], [3.611, 2.671, 8.047], [7.598, 0.089, 9.392], [6.067, 5.56, 5.966], [9.702, 2.949, 3.973], [4.364, 5.212, 7.958], [7.613, 1.514, 1.505], [4.24, 5.265, 3.434], [5.445, 5.66, 0.113], [3.736, 6.861, 5.943], [2.878, 1.443, 5.817], [5.435, 1.928, 6.245], [4.765, 0.768, 1.627], [1.645, 5.028, 0.066], [0.061, 0.325, 5.479], [6.05, 7.014, 8.59], [2.678, 0.539, 9.031], [7.302, 6.973, 2.506], [8.487, 6.181, 5.153], [5.949, 9.761, 6.312], [7.966, 4.279, 1.215], [9.376, 1.681, 8.29], [5.113, 9.499, 9.671], [3.728, 2.694, 3.036], [8.392, 7.776, 10.155], [0.452, 3.895, 6.926], [7.167, 3.143, 3.544], [1.161, 6.713, 6.435], [8.133, 5.26, 7.819], [2.696, 8.719, 7.605], [0.383, 3.146, 1.492], [0.64, 7.397, 0.183], [1.18, 1.343, 3.311], [5.67, 3.246, 1.388], [0.067, 6.794, 3.432], [5.272, 8.837, 2.328], [3.012, 10.008, 3.307]], "Si": [[4.561, 10.161, 2.913], [6.161, 0.673, 5.481], [3.331, 4.051, 3.933], [7.614, 5.223, 6.222], [9.064, 0.096, 8.648], [4.737, 6.244, 9.167], [2.376, 7.74, 6.345], [0.624, 3.782, 0.024], [0.67, 2.9, 3.084], [8.231, 2.632, 4.654], [4.357, 2.376, 1.592], [2.771, 2.11, 9.296], [8.941, 10.198, 5.71], [7.228, 3.034, 1.885], [9.781, 8.441, 0.231], [4.463, 5.44, 6.34], [2.091, 6.557, 0.255], [3.946, 2.539, 6.481]], "Ta": [[8.741, 7.441, 3.554], [1.804, 0.34, 4.802], [3.269, 9.184, 9.446], [9.377, 3.506, 7.776]], "Y": [[0.353, 5.244, 5.154], [7.704, 5.69, 10.065], [1.484, 8.416, 2.472], [6.707, 8.952, 8.062], [6.732, 10.14, 0.873], [5.027, 6.59, 2.078]]}}, "structure_relaxed_by_dft": {"cubic_cell_side_angstrom": 10.428, "positions_angstrom": {"N": [[8.806, 9.619, 7.259], [3.769, 4.017, 5.64], [7.851, 1.059, 5.204], [1.644, 4.065, 3.783], [3.345, 7.084, 9.684], [8.269, 3.665, 6.018]], "O": [[2.673, 6.781, 1.794], [2.467, 9.28, 0.689], [9.632, 8.722, 1.881], [9.685, 4.258, 9.599], [8.71, 9.037, 4.574], [1.259, 2.708, 9.428], [1.923, 8.803, 5.099], [5.419, 0.487, 4.023], [3.428, 2.558, 0.287], [10.047, 9.789, 9.784], [3.602, 2.682, 8.045], [7.588, 0.065, 9.382], [6.061, 5.557, 5.996], [9.715, 2.937, 3.943], [4.352, 5.219, 7.972], [7.633, 1.522, 1.543], [4.238, 5.283, 3.428], [5.439, 5.627, 0.131], [3.739, 6.867, 5.953], [2.864, 1.426, 5.83], [5.413, 1.92, 6.234], [4.736, 0.772, 1.602], [1.624, 5.027, 0.109], [0.067, 0.373, 5.499], [6.058, 6.991, 8.617], [2.684, 0.544, 9.031], [7.34, 6.975, 2.503], [8.457, 6.223, 5.156], [5.962, 9.753, 6.264], [7.968, 4.291, 1.22], [9.36, 1.667, 8.273], [5.096, 9.47, 9.655], [3.736, 2.708, 3.036], [8.41, 7.751, 10.17], [0.481, 3.81, 6.932], [7.175, 3.176, 3.549], [1.179, 6.668, 6.391], [8.172, 5.27, 7.794], [2.675, 8.692, 7.606], [0.36, 3.123, 1.476], [0.668, 7.427, 0.217], [1.213, 1.334, 3.299], [5.679, 3.225, 1.376], [0.04, 6.76, 3.439], [5.278, 8.861, 2.309], [3.021, 9.991, 3.33]], "Si": [[4.558, 10.174, 2.895], [6.158, 0.679, 5.458], [3.33, 4.062, 3.922], [7.616, 5.229, 6.214], [9.057, 0.084, 8.655], [4.741, 6.234, 9.194], [2.361, 7.732, 6.341], [0.604, 3.785, 0.019], [0.684, 2.89, 3.065], [8.248, 2.644, 4.636], [4.355, 2.382, 1.585], [2.758, 2.109, 9.301], [8.946, 10.226, 5.716], [7.226, 3.05, 1.893], [9.777, 8.431, 0.25], [4.452, 5.444, 6.357], [2.103, 6.552, 0.275], [3.932, 2.542, 6.477]], "Ta": [[8.749, 7.46, 3.573], [1.807, 0.331, 4.806], [3.261, 9.186, 9.462], [9.385, 3.488, 7.765]], "Y": [[0.303, 5.208, 5.168], [7.692, 5.693, 10.041], [1.498, 8.39, 2.483], [6.695, 8.936, 8.027], [6.733, 10.191, 0.873], [5.05, 6.605, 2.084]]}}, "run_times": ["a learned potential's quench at 7 K/ps in LAMMPS, 4 melts to a run, 4 runs (398 to 401 atoms): 3,518 to 3,963 s each on 4 vCPUs (AMD EPYC).", "a learned potential's quench of 6 small cells in LAMMPS (80 atoms): 219 s on 4 vCPUs (AMD EPYC).", "r²SCAN relaxation, 6 runs (80 to 83 atoms): 29 to 152 s each on 16 vCPUs (AMD EPYC, Intel Xeon).", "r²SCAN single point, 6 runs (80 to 83 atoms): 11 to 19 s each on 16 vCPUs (Intel Xeon).", "HSE06 single point, 6 runs (80 to 83 atoms): 19 to 42 s each on 16 vCPUs (Intel Xeon)."]}